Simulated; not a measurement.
{"formula": "Ac3PdO6", "space_group": "P-1", "property": "magnetic ordering temperature, exchange couplings and magnons", "method": {"name": "r²SCAN fit to collinear orders' energies, with a classical Monte Carlo", "program": "The DFT code and UppASD 6.0.2", "known_error": "On insulators in our tests, it came within a quarter of the measured ordering temperature for 8 of 17, and was mostly too high."}, "notes": ["These values belong to the calculated collinear order, which may well not be the real one, and another order would have others.", "The couplings are from the energies of collinear orders, with the relaxed crystal held. 20 runs were made, in cells of up to 40 atoms. The k-meshes have 32 to 64 points.", "The Curie–Weiss temperature is much rougher than an ordering temperature, and can have the wrong sign where couplings compete.", "With the same couplings, quantum spins S would have mean-field and Curie–Weiss temperatures (S + 1)/S times as large as these classical ones.", "The values leave out spin–orbit coupling.", "The remaining notes are on the crystal's structure and ground state.", "r²SCAN can choose the wrong magnetic order, or give one to a crystal that really has none."], "caution": "Some of these results are doubtful; see the notes after them.", "structure": {"cell": {"a": 4.166, "b": 5.843, "c": 7.124, "alpha": 89.68, "beta": 76.06, "gamma": 89.78}, "sites": [["Pd", "1a", 0, 0, 0], ["Ac", "1b", 0, 0, 0.5], ["Ac", "2i", 0.3838, 0.4914, 0.7797], ["O", "2i", 0.1328, 0.7538, 0.167], ["O", "2i", 0.1325, 0.2425, 0.1552], ["O", "2i", 0.5001, 0.2544, 0.4969]], "relaxed_in": "r²SCAN", "starting_structure": "a guess, made by putting other elements into another crystal's structure, and relaxing or resizing it with learned potentials"}, "values": {"neel_temperature_K": null}, "ground_state": {"method": "r²SCAN", "program": "dft", "energy_above_hull_meV_per_atom": 27, "magnetic_order": "antiferromagnetic", "kind_of_order_is_decided_in_this_method": false}, "notes_on_the_results": {"notes": ["The fit is too poor for any of the figures below to be given as a value. Such a misfit comes from couplings of more than two spins, from orbitals that are filled differently in different orders, or from longer couplings than could be fitted.", "They are fitted to E = −Σ J e·e over pairs of unit vectors, so a positive J favours parallel spins. There are 7 couplings, out to 8.3 Å, which take in those of longer bonds. Of the couplings, 3 are too small to tell from none, and taken as none. The fit misses the energies by 0.41 meV per spin, where those energies span 5.0 meV per spin. The spins are Pd 1.0 μB, by the orders' net moments.", "The chief couplings in meV, each with the first atom's number of such neighbours: Pd–Pd +0.39 (2 at 4.17 Å), +1.30 (2 at 5.84 Å), +0.40 (2 at 7.16 Å), +0.54 (2 at 7.19 Å).", "All of one atom's couplings add up to: Pd +5.27 meV.", "In the model this order is stable against every small turn, so no spiral, canting or other order lies lower.", "In a classical Monte Carlo (UppASD) it orders at 10 K, against 20 K in mean field. In one direction its order has next to no stiffness, since its layers or chains are hardly coupled or since couplings cancel, and a lone layer or chain of such spins never quite orders. So the Monte Carlo's figure is only an estimate: the temperature at which the order spreads across the finite sample that was simulated, or across one of its layers. Whether and where the real crystal orders would depend on its anisotropy and on quantum fluctuations, which are left out. The Curie–Weiss temperature is +20 K for these classical spins.", "Magnons, by UppASD's linear spin-wave theory without anisotropy: their band is 18 meV wide, and a softer mode lies below the long waves, so no speed is given for them.", "The remaining notes are on the crystal's structure and ground state.", "The magnetic order is undecided, since the lowest states are too close to rank with confidence.", "Without a U, the gap in r²SCAN of a compound with moments on an open d shell can be several times too narrow."]}, "run_times": {"this_property": ["r²SCAN single point, 20 runs (spin-polarised): from 23 s (20 atoms, 60 k-points) to 4.8 min (40 atoms, 36 k-points) on 16 vCPUs, summing to 33 min.", "UppASD, classical Heisenberg Monte Carlo temperature scan with the model's ground state and spin waves (2 spins and 8 couplings per cell, supercells of some thousands of spins): 28 s on 16 vCPUs (AMD EPYC).", "Together these used 9.0 vCPU-hours."]}}